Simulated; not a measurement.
{"series": "The (30-35) twin boundary in WC type crystals", "what_changes": "the crystal", "about": "These values are gathered from the members' own records, and the series may have further members that aren't given here. A pair of members is compared in the methods that have both. The methods disagree on it if two put it in opposite orders, each by more than any stated margin, and it's otherwise too close to tell if one is within that margin. Signs are counted likewise. A percentage is null where the mean size is within the margin. Agreement between methods doesn't show that they're right.", "quantities": [{"quantity": "the boundary's energy, in J/m²", "methods_and_checks": [{"for": ["MoP"], "about": "DFT at 0 K in the DFT code, on the lowest form that a search with potentials found, but for any that was set aside. r²SCAN relaxed it, and PBEsol and RPBE are single points, scaled to their own bulk volumes. The boundary has the crystal's own composition. The parted faces keep the boundary's repeat, with no larger reconstruction, and may keep part of the boundary. A larger repeat or a further search may find a weaker cut. Our energies of conducting compounds' boundaries have no lab check, as we found no usable measurement."}, {"for": ["TaN"], "about": "DFT at 0 K in the DFT code, on the lowest form that a search with potentials found, but for any that was set aside. r²SCAN relaxed it, and PBEsol and RPBE are single points, scaled to their own bulk volumes. The boundary has the crystal's own composition. The parted faces keep the boundary's repeat, or a small multiple of it, with no larger reconstruction, and may keep part of the boundary. A larger repeat or a further search may find a weaker cut. Our energies of conducting compounds' boundaries have no lab check, as we found no usable measurement."}], "members": [{"member": "MoP", "r²SCAN": 1.466, "PBEsol": 1.422, "RPBE": 1.291}, {"member": "TaN", "note": "Few or none of the search's random starts led straight to this form, so a lower one may well exist.", "r²SCAN": 2.2, "PBEsol": 2.24, "RPBE": 1.864}], "agreement": {"margin": 0.02, "all methods": {"on_each_member's_sign": {"agree": 2, "disagree": 0}, "on_each_pair's_order": {"agree": 1, "disagree": 0}}, "PBEsol against r²SCAN": {"on_each_member's_sign": {"agree": 2, "disagree": 0}, "on_each_pair's_order": {"agree": 1, "disagree": 0}, "mean_difference": -0.002, "mean_absolute_difference_as_percent_of_the_mean_size": 2.3, "mean_absolute_difference_in_changes_between_members_as_percent_of_their_mean_size": 11.4}, "RPBE against r²SCAN": {"on_each_member's_sign": {"agree": 2, "disagree": 0}, "on_each_pair's_order": {"agree": 1, "disagree": 0}, "mean_difference": -0.256, "mean_absolute_difference_as_percent_of_the_mean_size": 13.9, "mean_absolute_difference_in_changes_between_members_as_percent_of_their_mean_size": 21.9}}}, {"quantity": "the work of separation, in J/m²", "methods_and_checks": [{"for": ["MoP"], "about": "DFT at 0 K in the DFT code, on the lowest form that a search with potentials found, but for any that was set aside. r²SCAN relaxed it, and PBEsol and RPBE are single points, scaled to their own bulk volumes. The boundary has the crystal's own composition. The parted faces keep the boundary's repeat, with no larger reconstruction, and may keep part of the boundary. A larger repeat or a further search may find a weaker cut. Our energies of conducting compounds' boundaries have no lab check, as we found no usable measurement."}, {"for": ["TaN"], "about": "DFT at 0 K in the DFT code, on the lowest form that a search with potentials found, but for any that was set aside. r²SCAN relaxed it, and PBEsol and RPBE are single points, scaled to their own bulk volumes. The boundary has the crystal's own composition. The parted faces keep the boundary's repeat, or a small multiple of it, with no larger reconstruction, and may keep part of the boundary. A larger repeat or a further search may find a weaker cut. Our energies of conducting compounds' boundaries have no lab check, as we found no usable measurement."}], "members": [{"member": "MoP", "r²SCAN": 3.48, "PBEsol": 3.91, "RPBE": 2.91}, {"member": "TaN", "note": "Few or none of the search's random starts led straight to this form, so a lower one may well exist.", "r²SCAN": 4.34, "PBEsol": 4.66, "RPBE": 3.38}], "agreement": {"margin": 0.04, "all methods": {"on_each_member's_sign": {"agree": 2, "disagree": 0}, "on_each_pair's_order": {"agree": 1, "disagree": 0}}, "PBEsol against r²SCAN": {"on_each_member's_sign": {"agree": 2, "disagree": 0}, "on_each_pair's_order": {"agree": 1, "disagree": 0}, "mean_difference": 0.375, "mean_absolute_difference_as_percent_of_the_mean_size": 9.6, "mean_absolute_difference_in_changes_between_members_as_percent_of_their_mean_size": 12.8}, "RPBE against r²SCAN": {"on_each_member's_sign": {"agree": 2, "disagree": 0}, "on_each_pair's_order": {"agree": 1, "disagree": 0}, "mean_difference": -0.765, "mean_absolute_difference_as_percent_of_the_mean_size": 19.6, "mean_absolute_difference_in_changes_between_members_as_percent_of_their_mean_size": 45.3}}}, {"quantity": "the excess volume, in Å³/Å²", "methods_and_checks": [{"for": ["MoP"], "about": "DFT at 0 K in the DFT code, on the lowest form that a search with potentials found, but for any that was set aside. r²SCAN relaxed it, and PBEsol and RPBE are single points, scaled to their own bulk volumes. The boundary has the crystal's own composition. The parted faces keep the boundary's repeat, with no larger reconstruction, and may keep part of the boundary. A larger repeat or a further search may find a weaker cut. Our energies of conducting compounds' boundaries have no lab check, as we found no usable measurement."}, {"for": ["TaN"], "about": "DFT at 0 K in the DFT code, on the lowest form that a search with potentials found, but for any that was set aside. r²SCAN relaxed it, and PBEsol and RPBE are single points, scaled to their own bulk volumes. The boundary has the crystal's own composition. The parted faces keep the boundary's repeat, or a small multiple of it, with no larger reconstruction, and may keep part of the boundary. A larger repeat or a further search may find a weaker cut. Our energies of conducting compounds' boundaries have no lab check, as we found no usable measurement."}], "members": [{"member": "MoP", "r²SCAN": 0.17}, {"member": "TaN", "note": "Few or none of the search's random starts led straight to this form, so a lower one may well exist.", "r²SCAN": 0.37}]}]}